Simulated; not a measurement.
{"material": "P6₃/mmc Tc(0001) on Pnma SnSe(100)", "family": "metals on semiconductors and insulators", "design": {"substrate": "SnSe", "film": "Tc", "fit": 1}, "method": "One abrupt interface between two stoichiometric slabs in vacuum, at 0 K, with the film strained to the substrate. Indices are on the axes of each space group's standard setting. Each crystal was relaxed beforehand in r²SCAN+rVV10 in VASP. The learned potential PET-MAD ranked its faces and endings, and with D3 chose the arrangement, and but for magnetic metals and some other magnets set the film's thinning and inner displacements and each slab's far face, which DFT holds as they are. r²SCAN+rVV10 in our DFT code (PAW, 480 eV, dipole correction) relaxed up to 6 Å on each side of the interface, and the same atoms of each slab alone, for up to three pairs of endings. The values are those of the pair with the highest work of separation less the cost of its two cuts, which is the potential's less what the bare slabs gain in DFT. Band edges are those of the unstrained bulk crystals in HSE06, plus any spin–orbit shift from r²SCAN in VASP, lined up by the atoms' potentials in each slab's middle, and followed to the interface along any field there.", "check_against_measurements": {"summary": "The barriers were compared with published measurements on 249 pairs, whatever face was measured and with a pair's two barriers related by its measured gap, and were 0.45 eV off for electrons and 0.53 for holes (root mean square), with the largest misses on wide gaps. Their differences between two substrates under one metal beat predicting none, though for electrons only narrowly without the gaps of over 5 eV, but those between two metals on one substrate didn't: they were 0.44 eV off against 0.38, though 70% of those measured at 0.2 eV or more had the right sign. The works were compared with those of 62 pairs, mostly from liquid drops on ceramics or glass and then raised by 28% (the median by which the solid metals' calculated surface energies exceed their liquids' measured surface tensions), and were 0.76 J/m² too high on average, most of all on nitrides, SiC and diamond, and their differences were worse than predicting none (1.04 against 0.54 J/m²). The dipole is unchecked. Where two metals' barriers were calculated to differ by 0.65 eV or more, the measured difference was typically a third of that, so a ranking of metals is the calculation's, and may not hold in real contacts. The 25 electron barriers that were calculated at 0.6 eV or less, with 1.5 eV or more for holes, were 0.5 eV too low on average. About a fifth of the library was added after this comparison: most of its magnets, ordered alloys and semimetals, every crystal of over 24 atoms, and those with Pr, Nd or a noble gas. Eleven electron barriers with those metals, seven of them Cr's, were then 0.77 eV off, or 0.43 without Cr on BN, which was 2.2 eV too low. Three more were stopped unfinished.", "properties": {"electron barrier": {"bar": "missed, with an error in a change of substrate of 0.63 eV, against a bar of 0.40 and 1.31 for predicting no change", "least_change_taken_as_resolved": "0.65 eV"}, "hole barrier": {"bar": "missed, with an error in a change of substrate of 0.80 eV, against a bar of 0.40 and 1.71 for predicting no change", "least_change_taken_as_resolved": "0.8 eV"}}, "failed": {"a barrier's change between two metals on one substrate": "an error of 0.44 eV, against a bar of 0.40 and 0.38 for predicting no change", "work of separation": "an error in a change of 1.04 J/m², against a bar of 0.45 and 0.54 for predicting no change"}}, "known_limit": "Against measurements of liquid metals on crystals with a gap, this method's works of separation did worse than predicting no change. They are those of ideal, clean faces, and can be many times the measured ones, above all on diamond, SiC and nitrides.", "warnings": ["Nothing tests how far the two crystals would react in time, or whether this interface could be grown. Other faces, endings or oxygen contents can give very different values."], "caution": "Some of these results are doubtful; see the notes after them.", "substrate": {"formula": "SnSe", "space_group": "Pnma", "lattice_lengths_A": [11.486, 4.112, 4.608], "face": "(100)", "cells_in_the_ending": 1, "outer_planes_before_relaxing": "Sn, Se at 0.3 Å, Se at 2.7 Å", "on_the_relaxed_bare_face": "each element's outermost atom lies at a depth of 0.0 Å for Sn and 0.3 Å for Se", "hse06_gap_eV": 0.98, "r2scan_rvv10_gap_without_spin_orbit_coupling_eV": 0.84, "spin_orbit_coupling_included": true, "bare_ionisation_energy_eV": 4.72, "bare_electron_affinity_eV": 3.74}, "film": {"formula": "Tc", "space_group": "P6_3/mmc", "lattice_lengths_A": [2.733, 2.733, 4.377], "face": "(0001)", "cells_in_the_ending": 1, "outer_planes_before_relaxing": "Tc, Tc at 2.2 Å", "note": "The lattice lengths are the unstrained crystal's, and the bare levels the strained film's.", "bare_work_function_eV": 4.83}, "fit": "6 cells of Tc(0001) on 2 of SnSe(100), with [1-100] along [001], in 37.9 Å² and 68 atoms; the film is strained by +0.3% and −2.7% in the plane and +0.9% along its normal", "values": {"electron_barrier_eV": 0.7, "hole_barrier_eV": 0.28, "work_of_separation_J_per_m2": 1.98, "shortest_distance_across_A": 2.51, "interface_dipole_eV": 0.39}, "standard_errors": {}, "definitions": {"electron_barrier_eV": "The substrate's conduction edge less the Fermi level.", "hole_barrier_eV": "The Fermi level less the substrate's valence edge.", "work_of_separation_J_per_m2": "The energy to part the interface into two relaxed slabs, with the film still strained.", "shortest_distance_across_A": "The shortest distance between an atom of the substrate and one of the film.", "interface_dipole_eV": "How far joining raises the film's levels against the substrate's, from where a common vacuum level puts them."}, "search": ["the learned potential PET-MAD, with D3's dispersion, relaxed 32 placings, and has a work of separation of 2.22 J/m² for this one", "SnSe ends, before relaxing and in one cell of its face, in Sn, Se at 0.3 Å, Se at 2.7 Å", "Tc ends, before relaxing and in one cell of its face, in Tc, Tc at 2.2 Å"], "other_endings": [], "bonding": "shortest distance across 2.51 Å (Tc–Se, the film's atom first); contacts within 1.17 times their covalent radii and 0.7 Å of both atoms' shortest: Tc–Se 15.8 per nm² at 2.51–2.63 Å, Tc–Sn 13.2 per nm² at 2.82–3.19 Å", "structure": {"cell_A": [[0.0, 4.608, 0.0], [-8.224, 0.0, 0.0], [0.0, 0.0, 48.0]], "symbols": "Sn Se Se Sn Sn Se Se Sn Sn Se Se Sn Sn Se Se Sn Sn Se Se Sn Sn Se Se Sn Sn Se Se Sn Sn Se Se Sn Tc Tc Tc Tc Tc Tc Tc Tc Tc Tc Tc Tc Tc Tc Tc Tc Tc Tc Tc Tc Tc Tc Tc Tc Tc Tc Tc Tc Tc Tc Tc Tc Tc Tc Tc Tc", "substrate_atoms": 32, "positions_from_the_learned_potential_A": [[-1.04, 4.13, 7.17], [-3.1, 2.27, 7.48], [-1.05, 4.58, 9.88], [-3.1, 1.81, 10.18], [-1.03, 2.87, 12.94], [-3.08, 0.09, 13.27], [-1.03, 2.39, 15.66], [-3.08, 0.56, 16.0], [-1.03, 4.04, 18.68], [-3.08, 2.22, 19.02], [-1.03, 4.52, 21.41], [-3.08, 1.74, 21.74], [-0.96, 3.23, 24.4], [-3.06, 0.31, 24.68], [-2.42, 0.95, 27.89], [-4.78, 2.79, 27.48], [-5.16, 4.13, 7.17], [-7.21, 2.27, 7.48], [-5.16, 4.58, 9.88], [-7.21, 1.81, 10.18], [-5.14, 2.87, 12.94], [-7.2, 0.09, 13.27], [-5.14, 2.39, 15.66], [-7.2, 0.56, 16.0], [-5.14, 4.04, 18.68], [-7.2, 2.22, 19.02], [-5.14, 4.52, 21.41], [-7.2, 1.74, 21.74], [-5.08, 3.18, 24.33], [-7.13, 0.34, 24.61], [-6.53, 0.46, 27.87], [-0.64, 3.19, 27.52], [-1.02, 3.43, 40.83], [-2.39, 4.15, 38.7], [-1.02, 3.42, 36.48], [-2.39, 4.15, 34.32], [-1.02, 3.41, 32.05], [-2.39, 4.11, 29.94], [-3.76, 3.43, 40.83], [-5.13, 4.15, 38.7], [-3.77, 3.42, 36.48], [-5.13, 4.16, 34.32], [-3.77, 3.42, 32.07], [-5.16, 4.19, 29.91], [-2.39, 1.12, 40.83], [-3.76, 1.84, 38.7], [-2.39, 1.11, 36.48], [-3.77, 1.85, 34.31], [-2.39, 1.1, 32.06], [-3.75, 1.84, 29.93], [-6.5, 3.43, 40.83], [-7.87, 4.15, 38.7], [-6.51, 3.42, 36.48], [-7.88, 4.16, 34.32], [-6.49, 3.45, 32.06], [-7.84, 4.18, 29.94], [-5.13, 1.12, 40.83], [-6.5, 1.84, 38.7], [-5.14, 1.11, 36.48], [-6.5, 1.86, 34.31], [-5.14, 1.14, 32.04], [-6.5, 1.86, 29.95], [-7.87, 1.12, 40.83], [-1.02, 1.84, 38.7], [-7.88, 1.11, 36.48], [-1.03, 1.85, 34.31], [-7.87, 1.13, 32.06], [-1.03, 1.81, 29.93]], "relaxed_positions_A": [[-1.04, 4.13, 7.17], [-3.1, 2.27, 7.48], [-1.05, 4.58, 9.88], [-3.1, 1.81, 10.18], [-1.03, 2.87, 12.94], [-3.08, 0.09, 13.27], [-1.03, 2.39, 15.66], [-3.08, 0.56, 16.0], [-1.03, 4.04, 18.68], [-3.08, 2.22, 19.02], [-1.03, 4.52, 21.41], [-3.08, 1.74, 21.74], [-1.03, 3.22, 24.25], [-3.13, 0.27, 24.69], [-2.38, 0.96, 27.91], [-4.76, 2.78, 27.46], [-5.16, 4.13, 7.17], [-7.21, 2.27, 7.48], [-5.16, 4.58, 9.88], [-7.21, 1.81, 10.18], [-5.14, 2.87, 12.94], [-7.2, 0.09, 13.27], [-5.14, 2.39, 15.66], [-7.2, 0.56, 16.0], [-5.14, 4.04, 18.68], [-7.2, 2.22, 19.02], [-5.14, 4.52, 21.41], [-7.2, 1.74, 21.74], [-5.16, 3.19, 24.17], [-7.21, 0.33, 24.58], [-6.52, 0.42, 27.91], [-0.61, 3.18, 27.48], [-1.0, 3.44, 40.84], [-2.37, 4.16, 38.72], [-1.0, 3.43, 36.49], [-2.38, 4.16, 34.37], [-1.0, 3.43, 32.08], [-2.38, 4.18, 30.01], [-3.74, 3.44, 40.84], [-5.11, 4.16, 38.72], [-3.75, 3.43, 36.49], [-5.12, 4.15, 34.37], [-3.75, 3.42, 32.09], [-5.15, 4.18, 29.97], [-2.37, 1.13, 40.84], [-3.74, 1.86, 38.72], [-2.38, 1.12, 36.49], [-3.75, 1.85, 34.37], [-2.38, 1.12, 32.03], [-3.74, 1.89, 29.93], [-6.48, 3.44, 40.84], [-7.85, 4.16, 38.72], [-6.49, 3.43, 36.49], [-7.86, 4.15, 34.38], [-6.48, 3.45, 32.04], [-7.83, 4.19, 29.98], [-5.11, 1.13, 40.84], [-6.48, 1.86, 38.72], [-5.12, 1.12, 36.49], [-6.48, 1.84, 34.36], [-5.11, 1.14, 32.03], [-6.48, 1.85, 29.98], [-7.85, 1.13, 40.84], [-1.0, 1.86, 38.72], [-7.86, 1.12, 36.49], [-1.0, 1.85, 34.37], [-7.86, 1.14, 32.06], [-1.01, 1.88, 29.96]], "largest_force_eV_per_A": 0.061}, "notes_on_the_results": {"warnings": ["The joined cell has rearranged, moving an atom of Se in SnSe by 3.5 Å, and another search could end elsewhere."]}, "run_times": ["structure search with the learned potential PET-MAD and D3 (68 atoms): 123 s on 16 vCPUs (Intel Xeon).", "r²SCAN+rVV10 potentials and edges of a bulk crystal in our DFT code (8 atoms): 18 s on 16 vCPUs (AMD EPYC).", "HSE06 band edges of a bulk crystal in our DFT code (8 atoms): 15 s on 16 vCPUs (AMD EPYC).", "r²SCAN+rVV10 relaxation of a slab in our DFT code, 3 runs (32 to 68 atoms): 34 to 209 s each on 16 vCPUs (AMD EPYC, Intel Xeon).", "r²SCAN+rVV10 single point of a slab in our DFT code, 3 runs (32 to 68 atoms): 19 to 512 s each on 16 vCPUs (Intel Xeon)."]}